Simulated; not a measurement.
{"material": "Pmmn Cu₃Sn(001) on Cm AlGa₃N₄(010) [wurtzite (11-20)]", "family": "metals on semiconductors and insulators", "design": {"substrate": "AlGa3N4", "film": "Cu3Sn", "fit": 1}, "method": "One abrupt interface between two stoichiometric slabs in vacuum, at 0 K, with the film strained to the substrate. Indices are on the axes of each space group's standard setting. Each crystal was relaxed beforehand in r²SCAN+rVV10 in VASP. The learned potential PET-MAD ranked its faces and endings, and with D3 chose the arrangement, and but for magnetic metals and some other magnets set the film's thinning and inner displacements and each slab's far face, which DFT holds as they are. r²SCAN+rVV10 in our DFT code (PAW, 480 eV, dipole correction) relaxed up to 6 Å on each side of the interface, and the same atoms of each slab alone, for up to three pairs of endings. The values are those of the pair with the highest work of separation less the cost of its two cuts, which is the potential's less what the bare slabs gain in DFT. Band edges are those of the unstrained bulk crystals in HSE06, plus any spin–orbit shift from r²SCAN in VASP, lined up by the atoms' potentials in each slab's middle, and followed to the interface along any field there.", "check_against_measurements": {"summary": "The barriers were compared with published measurements on 249 pairs, whatever face was measured and with a pair's two barriers related by its measured gap, and were 0.45 eV off for electrons and 0.53 for holes (root mean square), with the largest misses on wide gaps. Their differences between two substrates under one metal beat predicting none, though for electrons only narrowly without the gaps of over 5 eV, but those between two metals on one substrate didn't: they were 0.44 eV off against 0.38, though 70% of those measured at 0.2 eV or more had the right sign. The works were compared with those of 62 pairs, mostly from liquid drops on ceramics or glass and then raised by 28% (the median by which the solid metals' calculated surface energies exceed their liquids' measured surface tensions), and were 0.76 J/m² too high on average, most of all on nitrides, SiC and diamond, and their differences were worse than predicting none (1.04 against 0.54 J/m²). The dipole is unchecked. Where two metals' barriers were calculated to differ by 0.65 eV or more, the measured difference was typically a third of that, so a ranking of metals is the calculation's, and may not hold in real contacts. The 25 electron barriers that were calculated at 0.6 eV or less, with 1.5 eV or more for holes, were 0.5 eV too low on average. About a fifth of the library was added after this comparison: most of its magnets, ordered alloys and semimetals, every crystal of over 24 atoms, and those with Pr, Nd or a noble gas. Eleven electron barriers with those metals, seven of them Cr's, were then 0.77 eV off, or 0.43 without Cr on BN, which was 2.2 eV too low. Three more were stopped unfinished.", "properties": {"electron barrier": {"bar": "missed, with an error in a change of substrate of 0.63 eV, against a bar of 0.40 and 1.31 for predicting no change", "least_change_taken_as_resolved": "0.65 eV"}, "hole barrier": {"bar": "missed, with an error in a change of substrate of 0.80 eV, against a bar of 0.40 and 1.71 for predicting no change", "least_change_taken_as_resolved": "0.8 eV"}}, "failed": {"a barrier's change between two metals on one substrate": "an error of 0.44 eV, against a bar of 0.40 and 0.38 for predicting no change", "work of separation": "an error in a change of 1.04 J/m², against a bar of 0.45 and 0.54 for predicting no change"}}, "known_limit": "Against measurements of liquid metals on crystals with a gap, this method's works of separation did worse than predicting no change. They are those of ideal, clean faces, and can be many times the measured ones, above all on diamond, SiC and nitrides. Our DFT code often warns that a k-mesh, which is shifted off Γ, lacks the crystal's symmetry. For 107 bulk crystals with that warning, the HSE06 gaps were within 0.1 eV of VASP's. Its effect on the slabs is untested.", "warnings": ["AlGa₃N₄ is a small ordered cell, which stands for a crystal whose mixed atoms are usually disordered. Its gap and band edges may differ from a random one's by a few tenths of an eV.", "Nothing tests how far the two crystals would react in time, or whether this interface could be grown. Other faces, endings or oxygen contents can give very different values."], "substrate": {"formula": "AlGa3N4", "space_group": "Cm", "lattice_lengths_A": [11.642, 3.161, 5.475], "face": "(010)", "cells_in_the_ending": 1, "outer_planes_before_relaxing": "AlGa₃N₄, AlGa₃N₄ at 1.6 Å", "on_the_relaxed_bare_face": "each element's outermost atom lies at a depth of 0.0 Å for N, 0.2 Å for Ga and 0.3 Å for Al", "hse06_gap_eV": 3.73, "r2scan_rvv10_gap_without_spin_orbit_coupling_eV": 2.87, "spin_orbit_coupling_included": true, "bare_ionisation_energy_eV": 6.68, "bare_electron_affinity_eV": 2.95}, "film": {"formula": "Cu3Sn", "space_group": "Pmmn", "lattice_lengths_A": [4.282, 5.459, 4.757], "face": "(001)", "cells_in_the_ending": 1, "outer_planes_before_relaxing": "CuSn, Cu₂ at 0.9 Å, Cu₂ at 2.4 Å", "on_the_relaxed_bare_face": "each element's outermost atom lies at a depth of 0.0 Å for Sn and 0.5 Å for Cu", "note": "The lattice lengths are the unstrained crystal's, and the bare levels the strained film's.", "bare_work_function_eV": 4.67}, "fit": "5 cells of Cu₃Sn(001) on 2 of AlGa₃N₄(010), with [010] along [001], in 112.5 Å² and 312 atoms; the film is strained by +0.3% and −4.0% in the plane and +2.5% along its normal", "values": {"electron_barrier_eV": 1.54, "hole_barrier_eV": 2.19, "work_of_separation_J_per_m2": 1.09, "shortest_distance_across_A": 2.06, "interface_dipole_eV": 0.18}, "standard_errors": {}, "definitions": {"electron_barrier_eV": "The substrate's conduction edge less the Fermi level.", "hole_barrier_eV": "The Fermi level less the substrate's valence edge.", "work_of_separation_J_per_m2": "The energy to part the interface into two relaxed slabs, with the film still strained.", "shortest_distance_across_A": "The shortest distance between an atom of the substrate and one of the film.", "interface_dipole_eV": "How far joining raises the film's levels against the substrate's, from where a common vacuum level puts them."}, "search": ["the learned potential PET-MAD, with D3's dispersion, relaxed 32 placings, and has a work of separation of 1.30 J/m² for this one", "AlGa₃N₄ ends, before relaxing and in one cell of its face, in AlGa₃N₄, AlGa₃N₄ at 1.6 Å", "Cu₃Sn ends, before relaxing and in one cell of its face, in CuSn, Cu₂ at 0.9 Å, Cu₂ at 2.4 Å", "AlGa₃N₄'s indices are on its ordered cell's axes, and its (010) is the (11-20) face of its parent wurtzite"], "other_endings": [], "bonding": "shortest distance across 2.06 Å (Cu–N, the film's atom first); contacts within 1.17 times their covalent radii and 0.7 Å of both atoms' shortest: Cu–N 2.7 per nm² at 2.06–2.27 Å, Sn–N 2.7 per nm² at 2.17–2.27 Å, Cu–Ga 4.4 per nm² at 2.42–2.95 Å, Cu–Al 1.8 per nm² at 2.47–2.63 Å, Sn–Ga 2.7 per nm² at 2.58–2.72 Å", "structure": {"cell_A": [[5.475, 0.0, 0.0], [0.002, 20.548, 0.0], [0.0, 0.0, 46.08]], "symbols": "Ga Ga Ga Al N N N N Ga Ga Ga Al N N N N Ga Ga Ga Al N N N N Ga Ga Ga Al N N N N Ga Ga Ga Al N N N N Ga Ga Ga Al N N N N Ga Ga Ga Al N N N N Ga Ga Ga Al N N N N Ga Ga Ga Al N N N N Ga Ga Ga Al N N N N Ga Ga Ga Al N N N N Ga Ga Ga Al N N N N Ga Ga Ga Al N N N N Ga Ga Ga Al N N N N Ga Ga Ga Al N N N N Ga Ga Ga Al N N N N Ga Ga Ga Al N N N N Ga Ga Ga Al N N N N Ga Ga Ga Al N N N N Ga Ga Ga Al N N N N Ga Ga Ga Al N N N N Ga Ga Ga Al N N N N Ga Ga Ga Al N N N N Ga Ga Ga Al N N N N Sn Cu Cu Cu Cu Cu Cu Sn Sn Cu Cu Cu Cu Cu Cu Sn Sn Cu Cu Cu Cu Cu Cu Sn Sn Cu Cu Cu Cu Cu Cu Sn Sn Cu Cu Cu Cu Cu Cu Sn Sn Cu Cu Cu Cu Cu Cu Sn Sn Cu Cu Cu Cu Cu Cu Sn Sn Cu Cu Cu Cu Cu Cu Sn Sn Cu Cu Cu Cu Cu Cu Sn Sn Cu Cu Cu Cu Cu Cu Sn Sn Cu Cu Cu Cu Cu Cu Sn Sn Cu Cu Cu Cu Cu Cu Sn Sn Cu Cu Cu Cu Cu Cu Sn Sn Cu Cu Cu Cu Cu Cu Sn Sn Cu Cu Cu Cu Cu Cu Sn", "substrate_atoms": 192, "positions_from_the_learned_potential_A": [[2.54, 5.03, 7.09], [1.08, 2.45, 7.1], [2.56, 20.45, 7.09], [1.09, 7.61, 7.12], [2.76, 3.22, 6.95], [0.88, 0.65, 6.84], [2.71, 8.36, 6.89], [0.9, 5.85, 6.88], [5.45, 10.28, 8.41], [3.67, 7.72, 8.42], [5.46, 5.15, 8.41], [3.66, 2.59, 8.44], [0.04, 8.32, 8.47], [3.65, 5.78, 8.45], [5.44, 3.2, 8.46], [3.65, 0.69, 8.45], [2.73, 5.14, 10.06], [0.92, 2.58, 10.06], [2.74, 0.01, 10.06], [0.92, 7.72, 10.06], [2.78, 3.17, 10.04], [0.9, 0.63, 10.03], [2.71, 8.34, 10.04], [0.91, 5.81, 10.03], [5.48, 10.27, 11.62], [3.65, 7.72, 11.62], [0.01, 5.16, 11.62], [3.65, 2.59, 11.62], [0.04, 8.31, 11.62], [3.65, 5.77, 11.62], [5.44, 3.21, 11.62], [3.66, 0.69, 11.62], [2.74, 5.14, 13.2], [0.91, 2.58, 13.2], [2.75, 0.02, 13.2], [0.92, 7.72, 13.2], [2.78, 3.17, 13.2], [0.91, 0.64, 13.2], [2.7, 8.34, 13.2], [0.92, 5.83, 13.2], [5.48, 10.27, 14.78], [3.65, 7.72, 14.78], [0.01, 5.16, 14.78], [3.65, 2.59, 14.78], [0.04, 8.31, 14.78], [3.65, 5.77, 14.78], [5.44, 3.21, 14.78], [3.66, 0.69, 14.78], [2.74, 5.14, 16.36], [0.91, 2.58, 16.36], [2.75, 0.02, 16.36], [0.92, 7.72, 16.36], [2.78, 3.17, 16.36], [0.91, 0.64, 16.36], [2.7, 8.34, 16.36], [0.92, 5.83, 16.36], [5.48, 10.27, 17.94], [3.65, 7.72, 17.94], [0.01, 5.16, 17.94], [3.65, 2.59, 17.94], [0.04, 8.31, 17.94], [3.65, 5.77, 17.94], [5.44, 3.21, 17.94], [3.66, 0.69, 17.94], [2.74, 5.14, 19.52], [0.92, 2.58, 19.51], [2.75, 0.02, 19.52], [0.92, 7.73, 19.5], [2.78, 3.18, 19.54], [0.92, 0.65, 19.51], [2.71, 8.34, 19.54], [0.93, 5.83, 19.52], [5.46, 10.28, 21.1], [3.66, 7.73, 21.11], [0.0, 5.15, 21.05], [3.67, 2.57, 21.1], [0.04, 8.33, 21.08], [3.65, 5.78, 21.13], [5.45, 3.21, 21.1], [3.66, 0.68, 21.11], [2.72, 5.12, 22.71], [0.95, 2.58, 22.67], [2.74, 0.0, 22.71], [0.93, 7.76, 22.62], [2.8, 3.17, 22.71], [0.94, 0.66, 22.63], [2.71, 8.34, 22.73], [0.94, 5.86, 22.64], [5.36, 10.3, 24.24], [3.62, 7.65, 24.31], [5.34, 5.19, 24.01], [3.74, 2.53, 24.24], [5.45, 8.36, 24.11], [3.59, 5.71, 24.33], [5.46, 3.29, 24.18], [3.69, 0.7, 24.24], [2.54, 15.3, 7.09], [1.08, 12.72, 7.1], [2.56, 10.17, 7.09], [1.09, 17.89, 7.12], [2.76, 13.49, 6.95], [0.88, 10.92, 6.84], [2.71, 18.64, 6.89], [0.9, 16.13, 6.88], [5.45, 0.0, 8.41], [3.67, 17.99, 8.42], [5.46, 15.43, 8.41], [3.67, 12.86, 8.44], [0.04, 18.6, 8.47], [3.65, 16.06, 8.45], [5.44, 13.48, 8.46], [3.65, 10.96, 8.45], [2.73, 15.41, 10.06], [0.92, 12.86, 10.06], [2.74, 10.29, 10.06], [0.92, 17.99, 10.06], [2.78, 13.45, 10.04], [0.9, 10.91, 10.03], [2.71, 18.61, 10.04], [0.91, 16.09, 10.03], [5.48, 20.55, 11.62], [3.65, 17.99, 11.62], [0.01, 15.43, 11.62], [3.65, 12.86, 11.62], [0.04, 18.59, 11.62], [3.65, 16.05, 11.62], [5.44, 13.48, 11.62], [3.66, 10.96, 11.62], [2.74, 15.41, 13.2], [0.92, 12.86, 13.2], [2.75, 10.29, 13.2], [0.92, 18.0, 13.2], [2.78, 13.45, 13.2], [0.91, 10.91, 13.2], [2.7, 18.62, 13.2], [0.92, 16.1, 13.2], [5.48, 20.55, 14.78], [3.65, 17.99, 14.78], [0.01, 15.43, 14.78], [3.65, 12.86, 14.78], [0.04, 18.59, 14.78], [3.65, 16.05, 14.78], [5.44, 13.48, 14.78], [3.66, 10.96, 14.78], [2.74, 15.41, 16.36], [0.92, 12.86, 16.36], [2.75, 10.29, 16.36], [0.92, 18.0, 16.36], [2.78, 13.45, 16.36], [0.91, 10.91, 16.36], [2.7, 18.62, 16.36], [0.92, 16.1, 16.36], [5.48, 20.55, 17.94], [3.65, 17.99, 17.94], [0.01, 15.43, 17.94], [3.65, 12.86, 17.94], [0.04, 18.59, 17.94], [3.65, 16.05, 17.94], [5.44, 13.48, 17.94], [3.66, 10.96, 17.94], [2.74, 15.42, 19.52], [0.92, 12.85, 19.5], [2.75, 10.29, 19.53], [0.92, 18.0, 19.51], [2.78, 13.45, 19.51], [0.92, 10.91, 19.53], [2.71, 18.61, 19.53], [0.93, 16.1, 19.51], [0.0, 20.54, 21.06], [3.66, 18.0, 21.11], [5.48, 15.43, 21.06], [3.66, 12.85, 21.06], [0.04, 18.59, 21.07], [3.65, 16.05, 21.1], [5.44, 13.47, 21.07], [3.64, 10.96, 21.13], [2.73, 15.45, 22.69], [0.95, 12.85, 22.61], [2.73, 10.3, 22.75], [0.9, 17.98, 22.66], [2.77, 13.49, 22.62], [0.91, 10.91, 22.71], [2.68, 18.61, 22.72], [0.93, 16.09, 22.63], [5.4, 20.45, 24.05], [3.69, 17.96, 24.24], [5.45, 15.4, 24.14], [3.75, 12.87, 24.05], [5.45, 18.59, 24.12], [3.67, 16.04, 24.24], [0.01, 13.48, 24.17], [3.64, 11.07, 24.27], [3.59, 10.27, 39.24], [0.85, 10.27, 38.81], [2.18, 8.22, 38.25], [4.99, 8.22, 38.25], [2.27, 10.27, 36.74], [4.9, 10.27, 36.74], [3.59, 8.22, 36.11], [0.85, 8.22, 35.81], [3.59, 10.27, 34.33], [0.85, 10.27, 34.09], [2.19, 8.22, 33.39], [4.99, 8.22, 33.39], [2.25, 10.27, 31.9], [4.93, 10.27, 31.9], [3.58, 8.22, 31.23], [0.83, 8.22, 31.05], [3.64, 10.26, 29.42], [0.85, 10.28, 29.34], [2.18, 8.21, 28.78], [5.11, 8.22, 28.53], [2.11, 10.21, 27.16], [5.06, 10.27, 27.0], [3.51, 8.24, 26.67], [0.9, 8.15, 26.06], [3.59, 14.38, 39.24], [0.85, 14.38, 38.81], [2.18, 12.33, 38.25], [4.99, 12.33, 38.25], [2.27, 14.38, 36.74], [4.9, 14.38, 36.74], [3.59, 12.33, 36.11], [0.85, 12.33, 35.81], [3.59, 14.38, 34.33], [0.85, 14.38, 34.09], [2.19, 12.33, 33.39], [4.99, 12.33, 33.39], [2.25, 14.38, 31.9], [4.93, 14.38, 31.9], [3.59, 12.3, 31.24], [0.85, 12.35, 30.99], [3.61, 14.35, 29.54], [0.87, 14.39, 29.19], [2.19, 12.29, 28.62], [5.01, 12.3, 28.49], [2.35, 14.28, 27.09], [4.85, 14.34, 27.14], [3.46, 12.11, 26.38], [0.83, 12.49, 26.02], [3.59, 18.49, 39.24], [0.85, 18.49, 38.81], [2.19, 16.44, 38.25], [4.99, 16.44, 38.25], [2.28, 18.49, 36.74], [4.9, 18.49, 36.74], [3.59, 16.44, 36.11], [0.85, 16.44, 35.81], [3.59, 18.49, 34.33], [0.85, 18.49, 34.09], [2.19, 16.44, 33.39], [4.99, 16.44, 33.39], [2.25, 18.49, 31.9], [4.93, 18.49, 31.9], [3.59, 16.43, 31.22], [0.86, 16.46, 30.93], [3.63, 18.48, 29.51], [0.91, 18.5, 29.03], [2.3, 16.41, 28.55], [4.96, 16.44, 28.49], [2.47, 18.51, 26.97], [4.93, 18.52, 26.91], [3.59, 16.33, 26.27], [0.98, 16.47, 26.3], [3.59, 2.05, 39.24], [0.85, 2.05, 38.81], [2.19, 20.54, 38.25], [4.99, 20.55, 38.25], [2.27, 2.05, 36.74], [4.9, 2.05, 36.74], [3.59, 20.55, 36.11], [0.85, 20.55, 35.81], [3.59, 2.05, 34.33], [0.85, 2.05, 34.09], [2.19, 0.0, 33.39], [4.99, 20.55, 33.39], [2.25, 2.05, 31.9], [4.93, 2.06, 31.9], [3.6, 20.54, 31.21], [0.86, 20.53, 30.94], [3.65, 2.08, 29.55], [0.93, 2.04, 29.16], [2.36, 0.02, 28.58], [4.96, 20.53, 28.51], [2.52, 2.19, 27.04], [4.91, 2.08, 27.15], [3.64, 0.07, 26.18], [1.03, 0.12, 26.39], [3.59, 6.16, 39.24], [0.85, 6.16, 38.81], [2.18, 4.11, 38.25], [4.99, 4.11, 38.25], [2.27, 6.16, 36.74], [4.9, 6.16, 36.74], [3.59, 4.11, 36.11], [0.85, 4.11, 35.81], [3.59, 6.16, 34.33], [0.85, 6.16, 34.09], [2.19, 4.11, 33.39], [4.99, 4.11, 33.39], [2.25, 6.16, 31.9], [4.93, 6.16, 31.9], [3.59, 4.13, 31.24], [0.85, 4.08, 30.99], [3.66, 6.18, 29.45], [0.87, 6.14, 29.33], [2.26, 4.14, 28.64], [4.99, 4.13, 28.49], [2.18, 6.18, 27.17], [5.05, 6.13, 27.03], [3.49, 4.37, 26.11], [0.91, 3.91, 26.16]], "relaxed_positions_A": [[2.54, 5.03, 7.09], [1.08, 2.45, 7.1], [2.56, 20.45, 7.09], [1.09, 7.61, 7.12], [2.76, 3.22, 6.95], [0.88, 0.65, 6.84], [2.71, 8.36, 6.89], [0.9, 5.85, 6.88], [5.45, 10.28, 8.41], [3.67, 7.72, 8.42], [5.46, 5.15, 8.41], [3.66, 2.59, 8.44], [0.04, 8.32, 8.47], [3.65, 5.78, 8.45], [5.44, 3.2, 8.46], [3.65, 0.69, 8.45], [2.73, 5.14, 10.06], [0.92, 2.58, 10.06], [2.74, 0.01, 10.06], [0.92, 7.72, 10.06], [2.78, 3.17, 10.04], [0.9, 0.63, 10.03], [2.71, 8.34, 10.04], [0.91, 5.81, 10.03], [5.48, 10.27, 11.62], [3.65, 7.72, 11.62], [0.01, 5.16, 11.62], [3.65, 2.59, 11.62], [0.04, 8.31, 11.62], [3.65, 5.77, 11.62], [5.44, 3.21, 11.62], [3.66, 0.69, 11.62], [2.74, 5.14, 13.2], [0.91, 2.58, 13.2], [2.75, 0.02, 13.2], [0.92, 7.72, 13.2], [2.78, 3.17, 13.2], [0.91, 0.64, 13.2], [2.7, 8.34, 13.2], [0.92, 5.83, 13.2], [5.48, 10.27, 14.78], [3.65, 7.72, 14.78], [0.01, 5.16, 14.78], [3.65, 2.59, 14.78], [0.04, 8.31, 14.78], [3.65, 5.77, 14.78], [5.44, 3.21, 14.78], [3.66, 0.69, 14.78], [2.74, 5.14, 16.36], [0.91, 2.58, 16.36], [2.75, 0.02, 16.36], [0.92, 7.72, 16.36], [2.78, 3.17, 16.36], [0.91, 0.64, 16.36], [2.7, 8.34, 16.36], [0.92, 5.83, 16.36], [5.48, 10.27, 17.94], [3.65, 7.72, 17.94], [0.01, 5.16, 17.94], [3.65, 2.59, 17.94], [0.04, 8.31, 17.94], [3.65, 5.77, 17.94], [5.44, 3.21, 17.94], [3.66, 0.69, 17.94], [2.75, 5.14, 19.53], [0.93, 2.58, 19.52], [2.75, 0.02, 19.53], [0.92, 7.73, 19.51], [2.79, 3.18, 19.54], [0.93, 0.65, 19.5], [2.72, 8.34, 19.54], [0.93, 5.83, 19.51], [5.47, 10.28, 21.11], [3.66, 7.73, 21.13], [0.01, 5.15, 21.06], [3.68, 2.57, 21.12], [0.04, 8.33, 21.08], [3.65, 5.78, 21.13], [5.47, 3.21, 21.11], [3.67, 0.67, 21.1], [2.73, 5.11, 22.72], [0.97, 2.57, 22.68], [2.76, -0.0, 22.71], [0.94, 7.76, 22.64], [2.82, 3.17, 22.72], [0.96, 0.66, 22.62], [2.72, 8.35, 22.74], [0.95, 5.87, 22.64], [5.37, 10.31, 24.26], [3.62, 7.65, 24.33], [5.35, 5.2, 24.02], [3.75, 2.53, 24.28], [5.45, 8.37, 24.14], [3.59, 5.71, 24.33], [5.48, 3.3, 24.19], [3.71, 0.7, 24.22], [2.54, 15.3, 7.09], [1.08, 12.72, 7.1], [2.56, 10.17, 7.09], [1.09, 17.89, 7.12], [2.76, 13.49, 6.95], [0.88, 10.92, 6.84], [2.71, 18.64, 6.89], [0.9, 16.13, 6.88], [5.45, 0.0, 8.41], [3.67, 17.99, 8.42], [5.46, 15.43, 8.41], [3.67, 12.86, 8.44], [0.04, 18.6, 8.47], [3.65, 16.06, 8.45], [5.44, 13.48, 8.46], [3.65, 10.96, 8.45], [2.73, 15.41, 10.06], [0.92, 12.86, 10.06], [2.74, 10.29, 10.06], [0.92, 17.99, 10.06], [2.78, 13.45, 10.04], [0.9, 10.91, 10.03], [2.71, 18.61, 10.04], [0.91, 16.09, 10.03], [5.48, 20.55, 11.62], [3.65, 17.99, 11.62], [0.01, 15.43, 11.62], [3.65, 12.86, 11.62], [0.04, 18.59, 11.62], [3.65, 16.05, 11.62], [5.44, 13.48, 11.62], [3.66, 10.96, 11.62], [2.74, 15.41, 13.2], [0.92, 12.86, 13.2], [2.75, 10.29, 13.2], [0.92, 18.0, 13.2], [2.78, 13.45, 13.2], [0.91, 10.91, 13.2], [2.7, 18.62, 13.2], [0.92, 16.1, 13.2], [5.48, 20.55, 14.78], [3.65, 17.99, 14.78], [0.01, 15.43, 14.78], [3.65, 12.86, 14.78], [0.04, 18.59, 14.78], [3.65, 16.05, 14.78], [5.44, 13.48, 14.78], [3.66, 10.96, 14.78], [2.74, 15.41, 16.36], [0.92, 12.86, 16.36], [2.75, 10.29, 16.36], [0.92, 18.0, 16.36], [2.78, 13.45, 16.36], [0.91, 10.91, 16.36], [2.7, 18.62, 16.36], [0.92, 16.1, 16.36], [5.48, 20.55, 17.94], [3.65, 17.99, 17.94], [0.01, 15.43, 17.94], [3.65, 12.86, 17.94], [0.04, 18.59, 17.94], [3.65, 16.05, 17.94], [5.44, 13.48, 17.94], [3.66, 10.96, 17.94], [2.74, 15.42, 19.52], [0.92, 12.85, 19.5], [2.75, 10.29, 19.53], [0.93, 17.99, 19.5], [2.78, 13.45, 19.51], [0.92, 10.91, 19.53], [2.71, 18.62, 19.53], [0.93, 16.09, 19.5], [0.01, 20.54, 21.06], [3.66, 18.0, 21.12], [5.48, 15.43, 21.06], [3.66, 12.85, 21.06], [0.05, 18.59, 21.05], [3.66, 16.05, 21.09], [5.45, 13.47, 21.07], [3.65, 10.95, 21.13], [2.75, 15.45, 22.69], [0.96, 12.85, 22.62], [2.74, 10.31, 22.77], [0.91, 17.98, 22.65], [2.78, 13.49, 22.62], [0.91, 10.91, 22.71], [2.68, 18.6, 22.71], [0.94, 16.08, 22.61], [5.43, 20.45, 24.06], [3.68, 17.97, 24.28], [5.49, 15.43, 24.16], [3.75, 12.91, 24.07], [5.43, 18.59, 24.07], [3.69, 16.04, 24.23], [0.03, 13.49, 24.18], [3.66, 11.1, 24.27], [3.55, 10.27, 39.34], [0.82, 10.27, 38.91], [2.15, 8.22, 38.34], [4.96, 8.22, 38.35], [2.24, 10.27, 36.84], [4.87, 10.27, 36.84], [3.55, 8.22, 36.21], [0.82, 8.22, 35.9], [3.55, 10.28, 34.42], [0.82, 10.27, 34.19], [2.16, 8.22, 33.49], [4.95, 8.22, 33.49], [2.21, 10.27, 31.99], [4.89, 10.28, 31.99], [3.53, 8.22, 31.33], [0.79, 8.22, 31.1], [3.6, 10.28, 29.47], [0.81, 10.29, 29.37], [2.14, 8.22, 28.79], [5.06, 8.23, 28.52], [2.09, 10.22, 27.17], [5.03, 10.28, 27.02], [3.46, 8.22, 26.68], [0.86, 8.14, 26.1], [3.55, 14.38, 39.34], [0.82, 14.38, 38.91], [2.15, 12.33, 38.34], [4.96, 12.33, 38.35], [2.24, 14.38, 36.84], [4.87, 14.38, 36.84], [3.55, 12.33, 36.21], [0.82, 12.33, 35.9], [3.55, 14.39, 34.42], [0.82, 14.38, 34.19], [2.16, 12.33, 33.49], [4.95, 12.33, 33.49], [2.21, 14.38, 31.99], [4.9, 14.39, 31.99], [3.55, 12.3, 31.36], [0.81, 12.36, 31.04], [3.58, 14.33, 29.6], [0.84, 14.4, 29.22], [2.15, 12.29, 28.63], [4.97, 12.3, 28.49], [2.32, 14.3, 27.12], [4.8, 14.35, 27.18], [3.43, 12.15, 26.4], [0.79, 12.5, 26.05], [3.55, 18.49, 39.34], [0.82, 18.49, 38.91], [2.15, 16.44, 38.34], [4.96, 16.44, 38.35], [2.24, 18.49, 36.84], [4.87, 18.49, 36.84], [3.55, 16.44, 36.21], [0.82, 16.44, 35.9], [3.56, 18.49, 34.42], [0.82, 18.49, 34.19], [2.16, 16.44, 33.49], [4.95, 16.44, 33.49], [2.21, 18.49, 31.99], [4.9, 18.5, 31.99], [3.56, 16.44, 31.32], [0.82, 16.47, 30.97], [3.61, 18.47, 29.56], [0.9, 18.49, 28.97], [2.3, 16.4, 28.56], [4.92, 16.45, 28.51], [2.45, 18.51, 26.91], [4.88, 18.51, 26.92], [3.56, 16.31, 26.26], [0.93, 16.46, 26.35], [3.55, 2.06, 39.34], [0.82, 2.05, 38.91], [2.15, 20.55, 38.34], [4.96, 20.55, 38.35], [2.24, 2.05, 36.84], [4.87, 2.05, 36.84], [3.55, 20.55, 36.21], [0.82, 20.55, 35.9], [3.55, 2.06, 34.42], [0.82, 2.06, 34.19], [2.16, 0.0, 33.49], [4.95, 20.55, 33.49], [2.21, 2.06, 31.99], [4.89, 2.06, 31.99], [3.56, 20.54, 31.29], [0.83, 20.52, 30.98], [3.62, 2.09, 29.61], [0.9, 2.04, 29.17], [2.36, 0.02, 28.58], [4.92, 20.52, 28.53], [2.47, 2.18, 27.06], [4.85, 2.08, 27.18], [3.62, 0.1, 26.19], [0.99, 0.11, 26.43], [3.55, 6.17, 39.34], [0.82, 6.16, 38.91], [2.15, 4.11, 38.34], [4.96, 4.11, 38.35], [2.24, 6.16, 36.84], [4.87, 6.16, 36.84], [3.55, 4.11, 36.21], [0.82, 4.11, 35.9], [3.55, 6.17, 34.42], [0.82, 6.17, 34.19], [2.16, 4.11, 33.49], [4.95, 4.11, 33.49], [2.21, 6.17, 31.99], [4.89, 6.17, 31.99], [3.55, 4.13, 31.35], [0.81, 4.08, 31.04], [3.62, 6.18, 29.5], [0.83, 6.15, 29.38], [2.22, 4.14, 28.66], [4.94, 4.13, 28.52], [2.13, 6.15, 27.2], [5.0, 6.13, 27.07], [3.45, 4.35, 26.14], [0.85, 3.91, 26.21]], "largest_force_eV_per_A": 0.075}, "run_times": ["structure search with the learned potential PET-MAD and D3 (312 atoms): 592 s on 16 vCPUs (AMD EPYC).", "r²SCAN+rVV10 potentials and edges of a bulk crystal in our DFT code (8 atoms): 8 s on 16 vCPUs (Intel Xeon).", "HSE06 band edges of a bulk crystal in our DFT code (8 atoms): 14 s on 16 vCPUs (Intel Xeon).", "r²SCAN+rVV10 relaxation of a slab in our DFT code (312 atoms): 2,144 s on 60 vCPUs (Intel Xeon).", "r²SCAN+rVV10 single point of a slab in our DFT code (312 atoms): 1,093 s on 60 vCPUs (Intel Xeon).", "r²SCAN+rVV10 relaxation of a slab in our DFT code, 2 runs (120 to 192 atoms): 393 to 402 s each on 16 vCPUs (Intel Xeon).", "r²SCAN+rVV10 single point of a slab in our DFT code, 2 runs (120 to 192 atoms): 170 to 277 s each on 16 vCPUs (Intel Xeon)."]}